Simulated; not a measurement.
{"series": "Adsorption of compounds of Ga on α-cristobalite SiO₂(101) with 2.4 OSiMe₃ and 2.4 OH per nm²", "what_changes": "the ligands", "about": "These values are gathered from the members' own records, and the series may have further members that aren't given here. A pair of members is compared in the methods that have both. The methods disagree on it if two put it in opposite orders, each by more than any stated margin, and it's otherwise too close to tell if one is within that margin. Signs are counted likewise. A percentage is null where the mean size is within the margin. Agreement between methods doesn't show that they're right.", "quantities": [{"quantity": "adsorption energy, in eV", "methods_and_checks": ["Plane-wave PAW DFT, with one adsorbate in a periodic slab's cell. A learned potential proposed the poses, r²SCAN+rVV10 relaxed the best, and the other functionals took its lowest structure, which they relaxed again on metals and left as it was elsewhere, so another form may be lower in them. Each value is for the lowest structure found in which the adsorbate stays whole, counted from the clean slab and the free adsorbate, and is negative for binding. A member that reacted in every start, or in effect in its lowest structure, is missing. Reactions weren't searched for and no barrier was calculated, so a member with no remark on a lower product may be only metastable too. Members can also differ in their cell, as each one's coverage shows, and unlike surfaces in their slab's thickness and in how fully they're ended."], "members": [{"member": "GaCl3", "note": "0.6 per nm²; Ga bonded to the surface's O at 2.02 Å, hydrogen-bonded, reaching below the outermost atoms; counted from the monomer, though its vapour can be largely dimers; its class is unchecked against measurements; its own record has a doubt", "r²SCAN+rVV10": -1.2, "rev-vdW-DF2": -0.93, "RPBE-D3": -0.78, "HSE06-D3": -1.23, "ωB97M-V": -1.28}, {"member": "GaMe3", "note": "0.6 per nm²; Ga bonded to the surface's O at 2.24 Å, reaching below the outermost atoms; its class is unchecked against measurements; its own record has a doubt", "r²SCAN+rVV10": -0.68, "rev-vdW-DF2": -0.46, "RPBE-D3": -0.39, "HSE06-D3": -0.65, "ωB97M-V": -0.75}, {"member": "GaEt3", "note": "0.6 per nm²; no bond to the surface, reaching below the outermost atoms; its class is unchecked against measurements; its own record has a doubt", "r²SCAN+rVV10": -0.67, "rev-vdW-DF2": -0.56, "RPBE-D3": -0.61, "HSE06-D3": -0.68, "ωB97M-V": -0.76}], "agreement": {"margin": 0.05, "all methods": {"on_each_member's_sign": {"agree": 3, "disagree": 0}, "on_each_pair's_order": {"agree": 2, "disagree": 0, "too_close_to_tell": 1}}, "rev-vdW-DF2 against r²SCAN+rVV10": {"on_each_member's_sign": {"agree": 3, "disagree": 0}, "on_each_pair's_order": {"agree": 2, "disagree": 0, "too_close_to_tell": 1}, "mean_difference": 0.2, "mean_absolute_difference_as_percent_of_the_mean_size": 23.5, "mean_absolute_difference_in_changes_between_members_as_percent_of_their_mean_size": 30.2}, "RPBE-D3 against r²SCAN+rVV10": {"on_each_member's_sign": {"agree": 3, "disagree": 0}, "on_each_pair's_order": {"agree": 2, "disagree": 0, "too_close_to_tell": 1}, "mean_difference": 0.257, "mean_absolute_difference_as_percent_of_the_mean_size": 30.2, "mean_absolute_difference_in_changes_between_members_as_percent_of_their_mean_size": 67.9}, "HSE06-D3 against r²SCAN+rVV10": {"on_each_member's_sign": {"agree": 3, "disagree": 0}, "on_each_pair's_order": {"agree": 2, "disagree": 0, "too_close_to_tell": 1}, "mean_difference": -0.00333, "mean_absolute_difference_as_percent_of_the_mean_size": 2.7, "mean_absolute_difference_in_changes_between_members_as_percent_of_their_mean_size": 11.3}, "ωB97M-V against r²SCAN+rVV10": {"on_each_member's_sign": {"agree": 3, "disagree": 0}, "on_each_pair's_order": {"agree": 2, "disagree": 0, "too_close_to_tell": 1}, "mean_difference": -0.08, "mean_absolute_difference_as_percent_of_the_mean_size": 9.4, "mean_absolute_difference_in_changes_between_members_as_percent_of_their_mean_size": 3.8}}}]}